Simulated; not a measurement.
{"formula": "Al2SnS4", "space_group": "Cccm", "property": "dielectric response", "method": {"name": "r²SCAN perturbation theory, at 0 K", "program": "dft", "known_error": "In our tests against measurements, in r²SCAN, electronic permittivities of main-group and closed-shell compounds were typically 4% too high (65 crystals)."}, "notes": ["The indices and the reflectance, at normal incidence, hold well below the gap and above the vibrations, and the polarisability is by Clausius and Mossotti's relation. A single permittivity is a mean over directions, and the single index and the reflectance follow from the mean electronic permittivity. The principal indices are listed lowest first, and the birefringence is their spread.", "Tensors have x along a and y in the plane of a and b, and a Born tensor is that of the atom at its site's listed position, with a row for each direction of the field. An element's sites are numbered in the structure's order.", "The listed frequencies are harmonic, at Γ and transverse, with each degenerate set given once, and a negative one is imaginary. Stability away from Γ wasn't calculated.", "The values leave out spin–orbit coupling.", "The remaining notes are on the crystal's structure and ground state.", "The gap in r²SCAN is typically 20 to 30% too narrow, by our tests."], "structure": {"cell": {"a": 5.939, "b": 10.338, "c": 10.358}, "sites": [["Al", "8l", 0.0013, 0.2622, 0], ["Sn", "4a", 0, 0, 0.25], ["S", "8k", 0.25, 0.25, 0.1651], ["S", "8l", 0.2312, 0.9141, 0]], "relaxed_in": "r²SCAN", "starting_structure": "a guess, made by putting other elements into another crystal's structure, and relaxing or resizing it with learned potentials"}, "values": {"static_permittivity": null, "electronic_permittivity": 6.68, "ionic_permittivity": null, "refractive_index": 2.59, "principal_refractive_indices": [2.449, 2.625, 2.677], "birefringence": 0.228, "reflectance_below_the_gap": 0.196, "electronic_polarisability_Å3_per_formula_unit": 24.8, "static_permittivity_tensor": null, "electronic_permittivity_tensor": [[6.0, 0, 0], [0, 7.17, 0], [0, 0, 6.89]], "born_charges_e": [{"site": "Al", "mean": 2.52, "tensor": [[3.32, -0.73, 0], [-0.02, 2.15, 0], [0, 0, 2.08]]}, {"site": "Sn", "mean": 4.52, "tensor": [[2.78, 0, 0], [0, 5.39, 0], [0, 0, 5.39]]}, {"site": "S1", "mean": -2.38, "tensor": [[-2.38, -0.74, 0], [-1.0, -2.43, 0], [0, 0, -2.33]]}, {"site": "S2", "mean": -2.4, "tensor": [[-2.33, 0.6, 0], [0.34, -2.41, 0], [0, 0, -2.45]]}], "infrared_active_frequencies_cm-1": [-59, -28, -7, 78, 92, 194, 196, 197, 306, 313, 393, 395, 443, 446, 453], "permittivity_that_each_adds": null, "other_optical_frequencies_cm-1": [-66, -44, 86, 106, 116, 118, 139, 155, 168, 173, 174, 180, 201, 288, 288, 361, 361, 366, 375, 381, 381, 485, 510, 511], "highest_polar_longitudinal_frequency_cm-1": 512}, "ground_state": {"method": "r²SCAN", "program": "dft", "energy_above_hull_meV_per_atom": 38, "magnetic_order": "none"}, "notes_on_the_results": {"notes": ["The static permittivity is too unsure to count as a result. A vibration at Γ is imaginary, at 66i cm⁻¹, so in r²SCAN the crystal would distort, unless zero-point motion or heat holds it. The ions' response holds only at a minimum. Moving the atoms along the vibration at 66i cm⁻¹ would lower the space group to C2/c. From the electrons and the real vibrations alone, the static permittivity would be 9.53 along a, 10.0 along b and 9.11 along c, with a mean of 9.56. That leaves out a polar vibration that came out imaginary or at zero, so a real crystal's value may be far higher for a field along that vibration's dipole.", "The lowest optical vibration's kinetic energy is 93% Sn, and the highest one's 73% Al and 27% S.", "The structure's symmetry forbids piezoelectricity."]}, "run_times": {"this_property": ["r²SCAN DFPT Γ-point phonons, permittivity and Born charges with their ground state (14 atoms, 48 k-points, further k-points of its own for the field's response): 60 s on 16 vCPUs (Intel Xeon)."]}}